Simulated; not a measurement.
{"series": "Clusters of 2 atoms on bare GaAs(110)", "what_changes": "the metal", "about": "These values are gathered from the members' own records, and the series may have further members that aren't given here. A pair of members is compared in the methods that have both. The methods disagree on it if two put it in opposite orders, each by more than any stated margin, and it's otherwise too close to tell if one is within that margin. Signs are counted likewise. A percentage is null where the mean size is within the margin. Agreement between methods doesn't show that they're right.", "quantities": [{"quantity": "binding per atom, against lone adatoms, in eV", "methods_and_checks": ["Slab DFT in our DFT code, on the lowest flat and heaped clusters that a search with learned potentials and DFT found. Each semilocal method relaxed those, and any hybrid's or VASP's values are single points. A positive binding is a gain. One that breaks or much stretches a bond of the slab counts as reacted, and is used only where no other was found, or where most clusters react. A cluster is heaped if an atom sits on top of others, or stands over 1.2 Å above one and clearly further from the slab, so an upright one counts. Any other is called flat, and can be tilted, puckered or even three-dimensional. Either may be a saddle. This method missed our own marks against measurements. In r²SCAN+rVV10, dimers' binding on metals had a median error of 47% (0.09 eV; always guessing the measured median gives 34%), too strong in 6 of 14, with the right sign in 10 of 11 changes over 0.1 eV. Lone atoms' binding, nearly all on metals, had a median error of 26% (0.53 eV; always guessing the measured median gives 15%), too strong in 21 of 26, with the right sign in 48 of 62 changes over 0.1 eV. Whether the flat cluster of six is the lower gave the observed wetting in 50 of 59 pairs, and wrongly said 'wets' in 9 and 'does not wet' in 0, while guessing that metals alone are wetted gets 50. No nitride, silica or passivated face was among these. The search can miss a form's lowest cluster, and the slab, its mesh or a sheet's cell can be too small. A search of twice the effort from another seed, on 25 random pairs whose surface mostly stays intact, ended over 0.1 eV lower for 8 of 129 structures and as much higher for 1 (by at most 1.2 eV, or 11% of that one's binding against free atoms). It found 6 forms that the first hadn't, and missed 3. With a denser mesh (and a metal one layer thicker) or a wider sheet, the binding per atom of 12 clusters of four against free atoms moved by at most 0.09 eV (2%). Heaped less flat moved by at most 0.11 eV (10% of its mean size), but for one case whose new search missed the lowest heap, by 2.0 eV."], "members": [{"member": "Ag", "r²SCAN+rVV10": 0.47, "PBEsol": 0.45, "rev-vdW-DF2": 0.43, "HSE06+D3(BJ)": 0.51}, {"member": "Al", "note": "Its flat form's atoms differ in height by 1.6 Å, so that form isn't a level layer.", "r²SCAN+rVV10": 0.28, "PBEsol": 0.23, "rev-vdW-DF2": 0.28, "HSE06+D3(BJ)": 0.31}, {"member": "Au", "r²SCAN+rVV10": 0.48, "PBEsol": 0.55, "rev-vdW-DF2": 0.45, "HSE06+D3(BJ)": 0.5}, {"member": "Bi", "r²SCAN+rVV10": 0.31, "PBEsol": 0.33, "rev-vdW-DF2": 0.29, "HSE06+D3(BJ)": 0.34}, {"member": "Co", "note": "The surface reacts, and a lower structure may well have been missed.", "r²SCAN+rVV10": 0.36, "rev-vdW-DF2": 0.51, "HSE06+D3(BJ)": 0.44}, {"member": "Cu", "note": "Its heaped form reaches 2.6 Å deeper than the flat one, into the surface or a hollow of it, and so isn't a mound on top. Its own record lists doubts.", "r²SCAN+rVV10": 0.56, "rev-vdW-DF2": 0.57, "HSE06+D3(BJ)": 0.61}, {"member": "Fe", "note": "Its flat form's atoms differ in height by 1.5 Å, so that form isn't a level layer. A reacted structure lies 0.6 eV lower in r²SCAN+rVV10. Its own record lists doubts.", "r²SCAN+rVV10": 0.2, "HSE06+D3(BJ)": 0.25}, {"member": "In", "note": "Its flat form's atoms differ in height by 1.1 Å, so that form isn't a level layer. Its own record lists doubts.", "r²SCAN+rVV10": 0.13, "PBEsol": 0.19, "rev-vdW-DF2": 0.15, "HSE06+D3(BJ)": 0.11}, {"member": "Mg", "r²SCAN+rVV10": -0.17, "PBEsol": -0.13, "rev-vdW-DF2": -0.16, "HSE06+D3(BJ)": -0.14}, {"member": "Mn", "note": "Its heaped form reaches 2.4 Å deeper than the flat one, into the surface or a hollow of it, and so isn't a mound on top. Its own record lists doubts.", "r²SCAN+rVV10": 0.1, "PBEsol": 0.31, "rev-vdW-DF2": 0.27, "HSE06+D3(BJ)": -0.02}, {"member": "Mo", "note": "The surface reacts, and a lower structure may well have been missed.", "r²SCAN+rVV10": 0.67, "PBEsol": 0.68, "rev-vdW-DF2": 0.58, "HSE06+D3(BJ)": 0.53}, {"member": "Nb", "note": "A reacted structure lies 0.4 eV lower in r²SCAN+rVV10. In PBEsol and rev-vdW-DF2 its lone adatom is another, from a wider search. Its own record lists doubts.", "r²SCAN+rVV10": 0.5, "PBEsol": 0.64, "rev-vdW-DF2": 0.53, "HSE06+D3(BJ)": 0.44}, {"member": "Ni", "note": "The surface reacts, and a lower structure may well have been missed.", "r²SCAN+rVV10": 0.01, "PBEsol": 0.01, "rev-vdW-DF2": 0.02, "HSE06+D3(BJ)": -0.04}, {"member": "Pd", "note": "Its own record lists doubts.", "r²SCAN+rVV10": -0.11, "PBEsol": -0.08, "rev-vdW-DF2": -0.11, "HSE06+D3(BJ)": -0.15}, {"member": "Pt", "note": "The surface reacts, and a lower structure may well have been missed.", "r²SCAN+rVV10": 0.17, "PBEsol": 0.04, "rev-vdW-DF2": 0.14, "HSE06+D3(BJ)": 0.08}, {"member": "Re", "note": "Its flat form's atoms differ in height by 1.5 Å, so that form isn't a level layer. A reacted structure lies 1.0 eV lower in r²SCAN+rVV10. Its own record lists doubts.", "r²SCAN+rVV10": 0.67, "PBEsol": 0.74, "rev-vdW-DF2": 0.84, "HSE06+D3(BJ)": 0.71}, {"member": "Rh", "note": "The surface reacts, and a lower structure may well have been missed.", "r²SCAN+rVV10": 0.18, "PBEsol": 0.23, "rev-vdW-DF2": 0.25, "HSE06+D3(BJ)": 0.09}, {"member": "Ru", "note": "In HSE06+D3(BJ) a structure is from another search. The surface reacts, and a lower structure may well have been missed.", "r²SCAN+rVV10": 0.84, "PBEsol": 0.75, "rev-vdW-DF2": 0.69, "HSE06+D3(BJ)": 0.67}, {"member": "Sb", "r²SCAN+rVV10": 0.43, "PBEsol": 0.43, "rev-vdW-DF2": 0.39, "HSE06+D3(BJ)": 0.46}, {"member": "Sn", "note": "Its own record lists doubts.", "r²SCAN+rVV10": 0.21, "PBEsol": 0.16, "rev-vdW-DF2": 0.18, "HSE06+D3(BJ)": 0.29}, {"member": "Ta", "note": "The surface reacts, and a lower structure may well have been missed.", "r²SCAN+rVV10": 0.92, "PBEsol": 1.11, "rev-vdW-DF2": 0.94, "HSE06+D3(BJ)": 0.91}, {"member": "Ti", "note": "The surface reacts, and a lower structure may well have been missed.", "r²SCAN+rVV10": 0.42, "HSE06+D3(BJ)": 0.26}, {"member": "W", "note": "The surface reacts, and a lower structure may well have been missed.", "r²SCAN+rVV10": 0.77, "PBEsol": 0.61, "rev-vdW-DF2": 0.62, "HSE06+D3(BJ)": 0.66}, {"member": "Zn", "r²SCAN+rVV10": -0.05, "PBEsol": -0.04, "rev-vdW-DF2": -0.05, "HSE06+D3(BJ)": -0.06}], "agreement": {"margin": 0.04, "all methods": {"on_each_member's_sign": {"agree": 20, "disagree": 0, "too_close_to_tell": 4}, "on_each_pair's_order": {"agree": 223, "disagree": 18, "too_close_to_tell": 35}}, "HSE06+D3(BJ) against r²SCAN+rVV10": {"on_each_member's_sign": {"agree": 22, "disagree": 0, "too_close_to_tell": 2}, "on_each_pair's_order": {"agree": 240, "disagree": 5, "too_close_to_tell": 31}, "mean_difference": -0.0246, "mean_absolute_difference_as_percent_of_the_mean_size": 17.2, "mean_absolute_difference_in_changes_between_members_as_percent_of_their_mean_size": 25.5}, "rev-vdW-DF2 against r²SCAN+rVV10": {"on_each_member's_sign": {"agree": 21, "disagree": 0, "too_close_to_tell": 1}, "on_each_pair's_order": {"agree": 203, "disagree": 7, "too_close_to_tell": 21}, "mean_difference": 0.00364, "mean_absolute_difference_as_percent_of_the_mean_size": 14.8, "mean_absolute_difference_in_changes_between_members_as_percent_of_their_mean_size": 24.9}, "PBEsol against r²SCAN+rVV10": {"on_each_member's_sign": {"agree": 17, "disagree": 0, "too_close_to_tell": 3}, "on_each_pair's_order": {"agree": 163, "disagree": 6, "too_close_to_tell": 21}, "mean_difference": 0.02, "mean_absolute_difference_as_percent_of_the_mean_size": 18.7, "mean_absolute_difference_in_changes_between_members_as_percent_of_their_mean_size": 28.1}}}, {"quantity": "energy per atom over the bulk metal, in eV", "methods_and_checks": ["Slab DFT in our DFT code, on the lowest flat and heaped clusters that a search with learned potentials and DFT found. Each semilocal method relaxed those, and any hybrid's or VASP's values are single points. A positive binding is a gain. One that breaks or much stretches a bond of the slab counts as reacted, and is used only where no other was found, or where most clusters react. A cluster is heaped if an atom sits on top of others, or stands over 1.2 Å above one and clearly further from the slab, so an upright one counts. Any other is called flat, and can be tilted, puckered or even three-dimensional. Either may be a saddle. This method missed our own marks against measurements. In r²SCAN+rVV10, dimers' binding on metals had a median error of 47% (0.09 eV; always guessing the measured median gives 34%), too strong in 6 of 14, with the right sign in 10 of 11 changes over 0.1 eV. Lone atoms' binding, nearly all on metals, had a median error of 26% (0.53 eV; always guessing the measured median gives 15%), too strong in 21 of 26, with the right sign in 48 of 62 changes over 0.1 eV. Whether the flat cluster of six is the lower gave the observed wetting in 50 of 59 pairs, and wrongly said 'wets' in 9 and 'does not wet' in 0, while guessing that metals alone are wetted gets 50. No nitride, silica or passivated face was among these. The search can miss a form's lowest cluster, and the slab, its mesh or a sheet's cell can be too small. A search of twice the effort from another seed, on 25 random pairs whose surface mostly stays intact, ended over 0.1 eV lower for 8 of 129 structures and as much higher for 1 (by at most 1.2 eV, or 11% of that one's binding against free atoms). It found 6 forms that the first hadn't, and missed 3. With a denser mesh (and a metal one layer thicker) or a wider sheet, the binding per atom of 12 clusters of four against free atoms moved by at most 0.09 eV (2%). Heaped less flat moved by at most 0.11 eV (10% of its mean size), but for one case whose new search missed the lowest heap, by 2.0 eV."], "members": [{"member": "Ag", "r²SCAN+rVV10": 0.83, "PBEsol": 0.75, "rev-vdW-DF2": 0.72}, {"member": "Al", "note": "Its flat form's atoms differ in height by 1.6 Å, so that form isn't a level layer.", "r²SCAN+rVV10": 1.15, "PBEsol": 1.06, "rev-vdW-DF2": 0.91}, {"member": "Au", "r²SCAN+rVV10": 0.87, "PBEsol": 0.68, "rev-vdW-DF2": 0.68}, {"member": "Co", "note": "The surface reacts, and a lower structure may well have been missed.", "r²SCAN+rVV10": 1.43, "PBEsol": 1.34, "rev-vdW-DF2": 1.31}, {"member": "Cu", "note": "Its heaped form reaches 2.6 Å deeper than the flat one, into the surface or a hollow of it, and so isn't a mound on top. Its own record lists doubts.", "r²SCAN+rVV10": 1.1, "PBEsol": 1.03, "rev-vdW-DF2": 0.94}, {"member": "Fe", "note": "Its flat form's atoms differ in height by 1.5 Å, so that form isn't a level layer. A reacted structure lies 0.6 eV lower in r²SCAN+rVV10. Its own record lists doubts.", "r²SCAN+rVV10": 1.89, "PBEsol": 1.66, "rev-vdW-DF2": 1.75}, {"member": "Mg", "r²SCAN+rVV10": 0.35, "PBEsol": 0.33, "rev-vdW-DF2": 0.24}, {"member": "Mo", "note": "The surface reacts, and a lower structure may well have been missed.", "r²SCAN+rVV10": 2.22, "PBEsol": 1.94, "rev-vdW-DF2": 2.04}, {"member": "Nb", "note": "A reacted structure lies 0.4 eV lower in r²SCAN+rVV10. In PBEsol and rev-vdW-DF2 its lone adatom is another, from a wider search. Its own record lists doubts.", "r²SCAN+rVV10": 1.99, "PBEsol": 1.89, "rev-vdW-DF2": 1.86}, {"member": "Ni", "note": "The surface reacts, and a lower structure may well have been missed.", "r²SCAN+rVV10": 1.12, "PBEsol": 0.83, "rev-vdW-DF2": 0.95}, {"member": "Pd", "note": "Its own record lists doubts.", "r²SCAN+rVV10": 0.62, "PBEsol": 0.36, "rev-vdW-DF2": 0.55}, {"member": "Pt", "note": "The surface reacts, and a lower structure may well have been missed.", "r²SCAN+rVV10": 0.87, "PBEsol": 0.74, "rev-vdW-DF2": 0.77}, {"member": "Re", "note": "Its flat form's atoms differ in height by 1.5 Å, so that form isn't a level layer. A reacted structure lies 1.0 eV lower in r²SCAN+rVV10. Its own record lists doubts.", "r²SCAN+rVV10": 3.46, "PBEsol": 3.4, "rev-vdW-DF2": 3.24}, {"member": "Rh", "note": "The surface reacts, and a lower structure may well have been missed.", "r²SCAN+rVV10": 1.1, "PBEsol": 0.91, "rev-vdW-DF2": 1.04}, {"member": "Ru", "note": "In HSE06+D3(BJ) a structure is from another search. The surface reacts, and a lower structure may well have been missed.", "r²SCAN+rVV10": 1.55, "PBEsol": 1.29, "rev-vdW-DF2": 1.35}, {"member": "Ta", "note": "The surface reacts, and a lower structure may well have been missed.", "r²SCAN+rVV10": 2.07, "PBEsol": 1.81, "rev-vdW-DF2": 1.81}, {"member": "Ti", "note": "The surface reacts, and a lower structure may well have been missed.", "r²SCAN+rVV10": 0.76, "PBEsol": 0.74, "rev-vdW-DF2": 0.65}, {"member": "W", "note": "The surface reacts, and a lower structure may well have been missed.", "r²SCAN+rVV10": 2.79, "PBEsol": 2.58, "rev-vdW-DF2": 2.56}, {"member": "Zn", "r²SCAN+rVV10": 0.72, "PBEsol": 0.66, "rev-vdW-DF2": 0.48}], "agreement": {"margin": 0.04, "all methods": {"on_each_member's_sign": {"agree": 19, "disagree": 0}, "on_each_pair's_order": {"agree": 153, "disagree": 6, "too_close_to_tell": 12}}, "PBEsol against r²SCAN+rVV10": {"on_each_member's_sign": {"agree": 19, "disagree": 0}, "on_each_pair's_order": {"agree": 155, "disagree": 3, "too_close_to_tell": 13}, "mean_difference": -0.152, "mean_absolute_difference_as_percent_of_the_mean_size": 10.7, "mean_absolute_difference_in_changes_between_members_as_percent_of_their_mean_size": 12.2}, "rev-vdW-DF2 against r²SCAN+rVV10": {"on_each_member's_sign": {"agree": 19, "disagree": 0}, "on_each_pair's_order": {"agree": 157, "disagree": 3, "too_close_to_tell": 11}, "mean_difference": -0.16, "mean_absolute_difference_as_percent_of_the_mean_size": 11.3, "mean_absolute_difference_in_changes_between_members_as_percent_of_their_mean_size": 8.0}}}, {"quantity": "heaped less flat, for the whole cluster (positive if flat is lower), in eV", "methods_and_checks": ["Slab DFT in our DFT code, on the lowest flat and heaped clusters that a search with learned potentials and DFT found. Each semilocal method relaxed those, and any hybrid's or VASP's values are single points. A positive binding is a gain. One that breaks or much stretches a bond of the slab counts as reacted, and is used only where no other was found, or where most clusters react. A cluster is heaped if an atom sits on top of others, or stands over 1.2 Å above one and clearly further from the slab, so an upright one counts. Any other is called flat, and can be tilted, puckered or even three-dimensional. Either may be a saddle. This method missed our own marks against measurements. In r²SCAN+rVV10, dimers' binding on metals had a median error of 47% (0.09 eV; always guessing the measured median gives 34%), too strong in 6 of 14, with the right sign in 10 of 11 changes over 0.1 eV. Lone atoms' binding, nearly all on metals, had a median error of 26% (0.53 eV; always guessing the measured median gives 15%), too strong in 21 of 26, with the right sign in 48 of 62 changes over 0.1 eV. Whether the flat cluster of six is the lower gave the observed wetting in 50 of 59 pairs, and wrongly said 'wets' in 9 and 'does not wet' in 0, while guessing that metals alone are wetted gets 50. No nitride, silica or passivated face was among these. The search can miss a form's lowest cluster, and the slab, its mesh or a sheet's cell can be too small. A search of twice the effort from another seed, on 25 random pairs whose surface mostly stays intact, ended over 0.1 eV lower for 8 of 129 structures and as much higher for 1 (by at most 1.2 eV, or 11% of that one's binding against free atoms). It found 6 forms that the first hadn't, and missed 3. With a denser mesh (and a metal one layer thicker) or a wider sheet, the binding per atom of 12 clusters of four against free atoms moved by at most 0.09 eV (2%). Heaped less flat moved by at most 0.11 eV (10% of its mean size), but for one case whose new search missed the lowest heap, by 2.0 eV."], "members": [{"member": "Bi", "r²SCAN+rVV10": 0.96, "PBEsol": 1.18, "rev-vdW-DF2": 1.07, "HSE06+D3(BJ)": 1.1}, {"member": "Cu", "note": "Its heaped form reaches 2.6 Å deeper than the flat one, into the surface or a hollow of it, and so isn't a mound on top. Its own record lists doubts.", "r²SCAN+rVV10": 0.87, "HSE06+D3(BJ)": 1.03}, {"member": "Fe", "note": "Its flat form's atoms differ in height by 1.5 Å, so that form isn't a level layer. A reacted structure lies 0.6 eV lower in r²SCAN+rVV10. Its own record lists doubts.", "r²SCAN+rVV10": 0.21, "rev-vdW-DF2": 0.14, "HSE06+D3(BJ)": -0.37}, {"member": "Mg", "r²SCAN+rVV10": 0.84, "PBEsol": 0.8, "rev-vdW-DF2": 0.57, "HSE06+D3(BJ)": 0.73}, {"member": "Mn", "note": "Its heaped form reaches 2.4 Å deeper than the flat one, into the surface or a hollow of it, and so isn't a mound on top. Its own record lists doubts.", "r²SCAN+rVV10": -0.19, "PBEsol": -0.45, "rev-vdW-DF2": -0.38, "HSE06+D3(BJ)": -0.11}, {"member": "Nb", "note": "A reacted structure lies 0.4 eV lower in r²SCAN+rVV10. In PBEsol and rev-vdW-DF2 its lone adatom is another, from a wider search. Its own record lists doubts.", "r²SCAN+rVV10": -0.27, "PBEsol": 0.05, "rev-vdW-DF2": -0.23, "HSE06+D3(BJ)": -0.29}, {"member": "Pd", "note": "Its own record lists doubts.", "r²SCAN+rVV10": 0.69, "PBEsol": 0.92, "rev-vdW-DF2": 0.61, "HSE06+D3(BJ)": 0.65}, {"member": "Re", "note": "Its flat form's atoms differ in height by 1.5 Å, so that form isn't a level layer. A reacted structure lies 1.0 eV lower in r²SCAN+rVV10. Its own record lists doubts.", "r²SCAN+rVV10": 0.56, "PBEsol": 0.35, "rev-vdW-DF2": 0.52, "HSE06+D3(BJ)": 0.56}, {"member": "Sb", "r²SCAN+rVV10": 1.06, "PBEsol": 1.06, "rev-vdW-DF2": 0.94, "HSE06+D3(BJ)": 1.25}, {"member": "Sn", "note": "Its own record lists doubts.", "r²SCAN+rVV10": 1.36, "PBEsol": 1.46, "rev-vdW-DF2": 1.41, "HSE06+D3(BJ)": 1.55}, {"member": "Zn", "r²SCAN+rVV10": 0.4, "PBEsol": 0.39, "rev-vdW-DF2": 0.21, "HSE06+D3(BJ)": 0.36}], "agreement": {"margin": 0.05, "all methods": {"on_each_member's_sign": {"agree": 9, "disagree": 1, "too_close_to_tell": 1}, "on_each_pair's_order": {"agree": 47, "disagree": 5, "too_close_to_tell": 3}}, "HSE06+D3(BJ) against r²SCAN+rVV10": {"on_each_member's_sign": {"agree": 10, "disagree": 1}, "on_each_pair's_order": {"agree": 52, "disagree": 2, "too_close_to_tell": 1}, "mean_difference": -0.00273, "mean_absolute_difference_as_percent_of_the_mean_size": 20.9, "mean_absolute_difference_in_changes_between_members_as_percent_of_their_mean_size": 36.8}, "rev-vdW-DF2 against r²SCAN+rVV10": {"on_each_member's_sign": {"agree": 10, "disagree": 0}, "on_each_pair's_order": {"agree": 41, "disagree": 2, "too_close_to_tell": 2}, "mean_difference": -0.076, "mean_absolute_difference_as_percent_of_the_mean_size": 17.7, "mean_absolute_difference_in_changes_between_members_as_percent_of_their_mean_size": 22.7}, "PBEsol against r²SCAN+rVV10": {"on_each_member's_sign": {"agree": 8, "disagree": 0, "too_close_to_tell": 1}, "on_each_pair's_order": {"agree": 32, "disagree": 3, "too_close_to_tell": 1}, "mean_difference": 0.0389, "mean_absolute_difference_as_percent_of_the_mean_size": 22.0, "mean_absolute_difference_in_changes_between_members_as_percent_of_their_mean_size": 36.6}}}]}